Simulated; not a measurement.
{"material": "F-43m HfPdSn(110) on P4₂/nmc ZrO₂(100)", "family": "junctions of semiconductors and insulators", "design": {"substrate": "ZrO2 P4_2/nmc", "film": "HfPdSn", "fit": 1}, "method": "One abrupt interface between two stoichiometric slabs in vacuum, at 0 K, with the film strained to the substrate. Indices are on the axes of each space group's standard setting. Each crystal was relaxed beforehand in r²SCAN+rVV10 in VASP. The learned potential PET-MAD ranked its faces and endings, and with D3 chose the arrangement, and but for magnetic metals and some other magnets set the film's thinning and inner displacements and each slab's far face, which DFT holds as they are. r²SCAN+rVV10 in our DFT code (PAW, 480 eV, dipole correction) relaxed up to 6 Å on each side of the interface, and the same atoms of each slab alone, for up to three pairs of endings. The values are those of the pair with the highest work of separation less the cost of its two cuts, which is the potential's less what the bare slabs gain in DFT. Band edges are those of the unstrained bulk crystals in HSE06, plus any spin–orbit shift from r²SCAN in VASP, lined up by the atoms' potentials in each slab's middle, and followed to the interface along any field there.", "check_against_measurements": {"summary": "The valence offsets were compared with published measurements on 103 pairs, whatever face was measured, and the conduction offsets on 40, many of them derived from measured gaps. They were 0.91 and 0.93 eV off (root mean square). Half of the valence offsets were within 0.38 eV, but 19 missed by over 1 eV, and the worst by 3.9 eV. Sorted afterwards, those with a face that is said to be made neutral by a partly filled plane, or with a warning of a field, did no better than predicting no change, and those with a gap of over 6 eV were about 1.2 eV off. The work and the dipole are unchecked. About a fifth of the library was added after this comparison: most of its magnets, ordered alloys and semimetals, every crystal of over 24 atoms, and those with Pr, Nd or a noble gas.", "properties": {"valence offset": {"bar": "missed, with a mean error in a change of 0.92 eV, against a bar of 0.35 and 1.76 for predicting no change", "least_change_taken_as_resolved": "0.95 eV"}, "conduction offset": {"bar": "missed, with a mean error in a change of 0.70 eV, against a bar of 0.35 and 1.42 for predicting no change", "least_change_taken_as_resolved": "0.95 eV"}}}, "known_limit": "Our DFT code often warns that a k-mesh, which is shifted off Γ, lacks the crystal's symmetry. For 107 bulk crystals with that warning, the HSE06 gaps were within 0.1 eV of VASP's. Its effect on the slabs is untested.", "warnings": ["Nothing tests how far the two crystals would react in time, or whether this interface could be grown. Other faces, endings or oxygen contents can give very different values."], "caution": "Some of these results are doubtful; see the notes after them.", "substrate": {"formula": "ZrO2", "space_group": "P4_2/nmc", "lattice_lengths_A": [3.596, 3.596, 5.201], "face": "(100)", "cells_in_the_ending": 1, "outer_planes_before_relaxing": "ZrO₂, ZrO₂ at 1.8 Å", "on_the_relaxed_bare_face": "each element's outermost atom lies at a depth of 0.0 Å for O and 0.3 Å for Zr", "hse06_gap_eV": 5.69, "r2scan_rvv10_gap_without_spin_orbit_coupling_eV": 4.58, "spin_orbit_coupling_included": true, "bare_ionisation_energy_eV": 7.11, "bare_electron_affinity_eV": 1.42}, "film": {"formula": "HfPdSn", "space_group": "F-43m", "lattice_lengths_A": [6.301, 6.301, 6.301], "face": "(110)", "cells_in_the_ending": 1, "outer_planes_before_relaxing": "HfPdSn, HfPdSn at 2.2 Å", "on_the_relaxed_bare_face": "each element's outermost atom lies at a depth of 0.0 Å for Sn, 0.3 Å for Pd and 0.3 Å for Hf", "note": "The lattice lengths are the unstrained crystal's, and the bare levels the strained film's.", "hse06_gap_eV": 0.58, "r2scan_rvv10_gap_without_spin_orbit_coupling_eV": 0.48, "spin_orbit_coupling_included": true, "bare_ionisation_energy_eV": 4.67, "bare_electron_affinity_eV": 4.09}, "fit": "2 cells of HfPdSn(110) on 3 of ZrO₂(100), with [001] along [011], in 56.1 Å² and 159 atoms; the film is strained by +1.1% and −1.2% in the plane and +0.1% along its normal", "values": {"valence_offset_eV": 4.06, "conduction_offset_eV": -1.06, "work_of_separation_J_per_m2": 1.95, "shortest_distance_across_A": 1.95, "interface_dipole_eV": 1.62, "alignment": "straddling (type I), with the lower conduction edge in HfPdSn and the higher valence edge in HfPdSn"}, "standard_errors": {}, "definitions": {"valence_offset_eV": "The film's valence edge less the substrate's.", "conduction_offset_eV": "The film's conduction edge less the substrate's.", "work_of_separation_J_per_m2": "The energy to part the interface into two relaxed slabs, with the film still strained.", "shortest_distance_across_A": "The shortest distance between an atom of the substrate and one of the film.", "interface_dipole_eV": "How far joining raises the film's levels against the substrate's, from where a common vacuum level puts them."}, "search": ["the learned potential PET-MAD, with D3's dispersion, relaxed 32 placings, and has a work of separation of 2.05 J/m² for this one", "ZrO₂ ends, before relaxing and in one cell of its face, in ZrO₂, ZrO₂ at 1.8 Å", "HfPdSn ends, before relaxing and in one cell of its face, in HfPdSn, HfPdSn at 2.2 Å"], "other_endings": [], "bonding": "shortest distance across 1.95 Å (Hf–O, the film's atom first); contacts within 1.17 times their covalent radii and 0.7 Å of both atoms' shortest: Hf–O 3.6 per nm² at 1.95–1.99 Å, Sn–Zr 3.6 per nm² at 3.02–3.06 Å, Pd–Zr 3.6 per nm² at 3.10–3.26 Å", "structure": {"cell_A": [[3.596, 5.201, 0.0], [-7.192, 5.201, 0.0], [0.0, 0.0, 56.0]], "symbols": "Zr O O Zr O O Zr O O Zr O O Zr O O Zr O O Zr O O Zr O O Zr O O Zr O O Zr O O Zr O O Zr O O Zr O O Zr O O Zr O O Zr O O Zr O O Zr O O Zr O O Zr O O Zr O O Zr O O Zr O O Zr O O Zr O O Zr O O Zr O O Zr O O Zr O O Zr O O Zr O O Zr O O Hf Pd Sn Hf Pd Sn Hf Pd Sn Hf Pd Sn Hf Pd Sn Hf Pd Sn Hf Pd Sn Hf Pd Sn Hf Pd Sn Hf Pd Sn Hf Pd Sn Hf Pd Sn Hf Pd Sn Hf Pd Sn Hf Pd Sn Hf Pd Sn Hf Pd Sn Hf Pd Sn Hf Pd Sn Hf Pd Sn", "substrate_atoms": 99, "positions_from_the_learned_potential_A": [[-3.6, 7.31, 7.79], [-1.8, 6.18, 7.46], [-1.8, 8.63, 7.51], [-1.8, 4.76, 9.06], [-3.59, 5.95, 9.31], [-3.6, 8.59, 9.35], [-3.59, 7.75, 11.28], [-1.8, 6.8, 11.28], [-5.4, 4.19, 11.12], [-1.8, 5.2, 12.97], [-3.6, 6.24, 12.97], [-3.6, 8.84, 12.97], [-3.6, 7.8, 14.76], [-1.8, 6.76, 14.76], [-5.39, 4.16, 14.76], [-1.8, 5.2, 16.56], [-3.6, 6.24, 16.56], [-3.6, 8.84, 16.56], [-3.6, 7.8, 18.36], [-1.8, 6.76, 18.36], [-5.39, 4.16, 18.36], [-1.8, 5.2, 20.16], [-3.6, 6.24, 20.16], [-3.6, 8.84, 20.16], [-3.58, 7.85, 21.94], [-1.84, 6.76, 21.84], [-5.49, 4.16, 22.02], [-1.71, 4.96, 23.82], [-3.35, 6.24, 23.94], [-3.96, 8.81, 23.8], [-3.47, 7.71, 25.51], [-1.6, 6.57, 26.14], [-1.77, 8.98, 25.26], [-0.0, 2.11, 7.79], [-5.39, 6.18, 7.46], [1.8, 3.43, 7.51], [-5.39, 4.76, 9.06], [0.0, 0.75, 9.31], [-0.0, 3.39, 9.35], [0.0, 2.55, 11.28], [-5.39, 6.8, 11.28], [1.8, 4.19, 11.12], [-5.39, 5.2, 12.97], [0.0, 1.04, 12.97], [0.0, 3.64, 12.97], [0.0, 2.6, 14.76], [-5.39, 6.76, 14.76], [1.8, 4.16, 14.76], [-5.39, 5.2, 16.56], [0.0, 1.04, 16.56], [0.0, 3.64, 16.56], [0.0, 2.6, 18.36], [-5.39, 6.76, 18.36], [1.8, 4.16, 18.36], [-5.39, 5.2, 20.16], [0.0, 1.04, 20.16], [0.0, 3.64, 20.16], [0.06, 2.59, 21.93], [-5.32, 6.74, 22.04], [1.71, 4.13, 21.88], [-5.25, 5.26, 23.86], [0.0, 1.0, 23.71], [0.23, 3.66, 23.91], [-0.18, 2.28, 25.46], [-5.4, 6.78, 25.35], [2.68, 3.95, 26.48], [-0.0, 7.31, 7.79], [1.8, 6.18, 7.46], [-1.8, 3.43, 7.51], [1.8, 4.76, 9.06], [0.0, 5.95, 9.31], [-3.6, 3.39, 9.35], [0.0, 7.75, 11.28], [-1.8, 1.6, 11.28], [-1.8, 4.19, 11.12], [1.8, 5.2, 12.97], [0.0, 6.24, 12.97], [-3.6, 3.64, 12.97], [-3.6, 2.6, 14.76], [-1.8, 1.56, 14.76], [-1.8, 4.16, 14.76], [1.8, 5.2, 16.56], [0.0, 6.24, 16.56], [-3.6, 3.64, 16.56], [-3.6, 2.6, 18.36], [-1.8, 1.56, 18.36], [-1.8, 4.16, 18.36], [1.8, 5.2, 20.16], [0.0, 6.24, 20.16], [-3.6, 3.64, 20.16], [-0.09, 7.74, 21.88], [-1.83, 1.52, 22.05], [-1.58, 4.13, 21.99], [1.78, 5.2, 23.66], [-0.16, 6.32, 23.76], [-3.52, 3.71, 23.6], [-3.55, 2.58, 25.34], [1.7, 6.39, 25.45], [-1.79, 3.75, 25.45], [-5.12, 5.04, 48.23], [2.96, 5.06, 48.26], [-3.39, 7.59, 48.54], [-1.5, 6.37, 46.16], [-4.2, 6.37, 46.09], [-3.32, 3.78, 46.11], [-5.1, 5.07, 43.88], [-0.61, 7.67, 43.88], [-3.32, 7.67, 43.88], [2.09, 3.77, 41.65], [-4.21, 6.37, 41.65], [-3.32, 3.77, 41.65], [-5.1, 5.07, 39.42], [-0.61, 7.67, 39.42], [-3.32, 7.67, 39.42], [-1.5, 6.37, 37.19], [-4.21, 6.37, 37.19], [0.28, 1.17, 37.19], [-5.1, 5.07, 34.96], [2.99, 5.07, 34.96], [-3.32, 7.67, 34.96], [-1.5, 6.36, 32.74], [-4.21, 6.37, 32.74], [-3.32, 3.77, 32.75], [-5.1, 5.04, 30.52], [-0.61, 7.65, 30.54], [-3.29, 7.69, 30.52], [-1.53, 6.27, 28.1], [-4.15, 6.34, 28.42], [-3.4, 3.69, 28.25], [-1.53, 2.44, 48.23], [-0.63, 7.66, 48.26], [0.2, 4.99, 48.54], [2.1, 3.76, 46.16], [-0.61, 3.77, 46.09], [0.28, 1.18, 46.11], [-1.5, 2.47, 43.88], [2.99, 5.07, 43.88], [0.28, 5.07, 43.88], [-1.5, 6.37, 41.65], [-0.61, 3.77, 41.65], [0.28, 1.17, 41.65], [-1.5, 2.47, 39.42], [2.99, 5.07, 39.42], [0.28, 5.07, 39.42], [2.09, 3.77, 37.19], [-0.61, 3.77, 37.19], [-3.32, 3.77, 37.19], [-1.5, 2.47, 34.96], [-0.61, 7.67, 34.96], [0.28, 5.07, 34.96], [2.09, 3.77, 32.73], [-0.61, 3.77, 32.73], [0.28, 1.18, 32.75], [-1.52, 2.47, 30.51], [2.98, 5.08, 30.54], [0.27, 5.09, 30.48], [2.09, 3.71, 28.27], [-0.64, 3.7, 28.34], [0.34, 1.17, 28.33]], "relaxed_positions_A": [[-3.6, 7.31, 7.79], [-1.8, 6.18, 7.46], [-1.8, 8.63, 7.51], [-1.8, 4.76, 9.06], [-3.59, 5.95, 9.31], [-3.6, 8.59, 9.35], [-3.59, 7.75, 11.28], [-1.8, 6.8, 11.28], [-5.4, 4.19, 11.12], [-1.8, 5.2, 12.97], [-3.6, 6.24, 12.97], [-3.6, 8.84, 12.97], [-3.6, 7.8, 14.76], [-1.8, 6.76, 14.76], [-5.39, 4.16, 14.76], [-1.8, 5.2, 16.56], [-3.6, 6.24, 16.56], [-3.6, 8.84, 16.56], [-3.6, 7.8, 18.36], [-1.8, 6.76, 18.36], [-5.39, 4.16, 18.36], [-1.8, 5.2, 20.16], [-3.6, 6.24, 20.16], [-3.6, 8.84, 20.16], [-3.58, 7.83, 21.94], [-1.82, 6.8, 21.79], [-5.45, 4.15, 21.99], [-1.71, 4.98, 23.9], [-3.36, 6.28, 23.87], [-3.95, 8.83, 23.75], [-3.59, 7.71, 25.44], [-1.66, 6.55, 26.07], [-1.85, 8.94, 25.24], [-0.0, 2.11, 7.79], [-5.39, 6.18, 7.46], [1.8, 3.43, 7.51], [-5.39, 4.76, 9.06], [0.0, 0.75, 9.31], [-0.0, 3.39, 9.35], [0.0, 2.55, 11.28], [-5.39, 6.8, 11.28], [1.8, 4.19, 11.12], [-5.39, 5.2, 12.97], [0.0, 1.04, 12.97], [0.0, 3.64, 12.97], [0.0, 2.6, 14.76], [-5.39, 6.76, 14.76], [1.8, 4.16, 14.76], [-5.39, 5.2, 16.56], [0.0, 1.04, 16.56], [0.0, 3.64, 16.56], [0.0, 2.6, 18.36], [-5.39, 6.76, 18.36], [1.8, 4.16, 18.36], [-5.39, 5.2, 20.16], [0.0, 1.04, 20.16], [0.0, 3.64, 20.16], [0.04, 2.61, 21.95], [-5.34, 6.75, 21.99], [1.71, 4.17, 21.88], [-5.27, 5.2, 23.85], [0.02, 1.0, 23.71], [0.18, 3.65, 23.84], [-0.08, 2.3, 25.43], [-5.36, 6.59, 25.36], [1.92, 3.83, 26.05], [-0.0, 7.31, 7.79], [1.8, 6.18, 7.46], [-1.8, 3.43, 7.51], [1.8, 4.76, 9.06], [0.0, 5.95, 9.31], [-3.6, 3.39, 9.35], [0.0, 7.75, 11.28], [-1.8, 1.6, 11.28], [-1.8, 4.19, 11.12], [1.8, 5.2, 12.97], [0.0, 6.24, 12.97], [-3.6, 3.64, 12.97], [-3.6, 2.6, 14.76], [-1.8, 1.56, 14.76], [-1.8, 4.16, 14.76], [1.8, 5.2, 16.56], [0.0, 6.24, 16.56], [-3.6, 3.64, 16.56], [-3.6, 2.6, 18.36], [-1.8, 1.56, 18.36], [-1.8, 4.16, 18.36], [1.8, 5.2, 20.16], [0.0, 6.24, 20.16], [-3.6, 3.64, 20.16], [-0.06, 7.76, 21.92], [-1.82, 1.55, 22.05], [-1.64, 4.17, 22.0], [1.77, 5.19, 23.75], [-0.16, 6.31, 23.75], [-3.5, 3.71, 23.68], [-3.56, 2.58, 25.41], [1.72, 6.49, 25.41], [-1.72, 3.79, 25.55], [-5.47, 5.12, 48.1], [2.61, 5.13, 48.13], [-3.74, 7.67, 48.41], [-1.85, 6.44, 46.03], [-4.55, 6.45, 45.95], [-3.66, 3.86, 45.98], [-5.45, 5.14, 43.75], [-0.96, 7.75, 43.75], [-3.67, 7.75, 43.75], [1.74, 3.84, 41.52], [-4.56, 6.45, 41.52], [-3.67, 3.85, 41.52], [-5.45, 5.14, 39.29], [-0.96, 7.75, 39.29], [-3.67, 7.75, 39.29], [-1.85, 6.44, 37.06], [-4.56, 6.45, 37.06], [-0.07, 1.25, 37.06], [-5.45, 5.14, 34.83], [2.64, 5.15, 34.83], [-3.67, 7.75, 34.83], [-1.85, 6.43, 32.59], [-4.55, 6.45, 32.6], [-3.67, 3.85, 32.61], [-5.42, 5.14, 30.37], [-0.96, 7.73, 30.41], [-3.64, 7.79, 30.39], [-1.8, 6.42, 28.05], [-4.45, 6.54, 28.17], [-3.69, 3.86, 28.19], [-1.88, 2.52, 48.1], [-0.98, 7.73, 48.13], [-0.15, 5.07, 48.41], [1.75, 3.84, 46.03], [-0.96, 3.85, 45.95], [-0.07, 1.26, 45.98], [-1.85, 2.54, 43.75], [2.64, 5.15, 43.75], [-0.07, 5.15, 43.75], [-1.85, 6.44, 41.52], [-0.96, 3.85, 41.52], [-0.07, 1.25, 41.52], [-1.85, 2.54, 39.29], [2.64, 5.15, 39.29], [-0.07, 5.15, 39.29], [1.74, 3.84, 37.06], [-0.96, 3.85, 37.06], [-3.67, 3.85, 37.06], [-1.85, 2.54, 34.83], [-0.96, 7.75, 34.83], [-0.07, 5.15, 34.83], [1.74, 3.84, 32.59], [-0.95, 3.85, 32.59], [-0.07, 1.26, 32.62], [-1.84, 2.55, 30.36], [2.65, 5.14, 30.42], [-0.04, 5.17, 30.35], [1.82, 3.88, 28.0], [-0.93, 3.84, 28.18], [0.02, 1.24, 28.25]], "largest_force_eV_per_A": 0.066}, "notes_on_the_results": {"warnings": ["Alone, the slab of HfPdSn has states deep in its gap, as a face that isn't fully reconstructed does. Its bare levels, the dipole and the work may therefore be far from a real surface's, and so may the line-up where the crystals hardly bond.", "The joined cell has next to no gap in r²SCAN, so the offsets depend on how the states there are filled."]}, "run_times": ["structure search with the learned potential PET-MAD and D3 (159 atoms): 450 s on 16 vCPUs (AMD EPYC).", "r²SCAN+rVV10 potentials and edges of a bulk crystal in our DFT code, 2 runs (3 to 6 atoms): 4 to 12 s each on 16 vCPUs (AMD EPYC, Intel Xeon).", "HSE06 band edges of a bulk crystal in our DFT code, 2 runs (3 to 6 atoms): 6 to 8 s each on 16 vCPUs (AMD EPYC).", "r²SCAN+rVV10 relaxation of a slab in our DFT code, 3 runs (60 to 159 atoms): 83 to 3,945 s each on 16 vCPUs (AMD EPYC, Intel Xeon).", "r²SCAN+rVV10 single point of a slab in our DFT code, 3 runs (60 to 159 atoms): 63 to 639 s each on 16 vCPUs (AMD EPYC, Intel Xeon)."]}